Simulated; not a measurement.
{"formula": "Fr3RbHg2F9", "space_group": "P-3m1", "property": "magnetic ground state among collinear orders", "method": {"name": "r²SCAN", "program": "dft", "known_error": "On oxides and halides that come out as metals without a U in our tests, it told rightly whether a magnet has a net moment or is an antiferromagnet in 25 of 44, and gave moments to 32 of 38 that have no magnetic order."}, "notes": ["The moments are spins alone, and a site's is that within a sphere whose radius is about 0.4 of its atom's shortest bond.", "A label such as F1 counts that element's sites, in the structure's order.", "The values with spin–orbit coupling rest on a further run, with no atom moved and the spins started along c. All the others leave it out.", "Nearly all the compounds of Fr from which the hull is built are copies of like elements' compounds, so a missing competing phase is likelier than usual.", "Without a U, r²SCAN can turn an insulating oxide or halide with moments into a metal.", "r²SCAN can give a metal moments that are too large, or that the real one lacks, and can choose the wrong order."], "caution": "Some of these results are doubtful; see the notes after them.", "structure": {"cell": {"a": 6.67, "c": 8.252}, "sites": [["Fr", "1a", 0, 0, 0], ["Fr", "2d", "1/3", "2/3", 0.3413], ["Rb", "1b", 0, 0, 0.5], ["Hg", "2d", "1/3", "2/3", 0.8513], ["F", "3e", 0.5, 0, 0], ["F", "6i", 0.1791, 0.8209, 0.6972]], "relaxed_in": "r²SCAN", "starting_structure": "a guess, made by putting other elements into another crystal's structure, with its cell estimated from like compounds, by learned potentials and a fit to DFT's volumes"}, "values": {"magnetic_order": "ferromagnetic", "kind_of_order_is_decided_in_this_method": false, "net_moment_μB_per_formula_unit": 1.0, "magnetisation_T": 0.037, "site_moments_μB": {"Hg": 0.16, "F1": 0.1, "F2": 0.07}, "spin_polarisation_at_fermi_level_percent": -100, "whole_band_gap_of_the_insulating_spin_eV": 3.04, "with_spin_orbit": {"sizes_of_spin_moments_μB": {"Hg": 0.16}, "net_spin_moment_μB_per_formula_unit": 0.97}, "without_it_on_the_same_k_points": {"sizes_of_spin_moments_μB": {"Hg": 0.16}, "net_spin_moment_μB_per_formula_unit": 1.0}, "list_of_orders": [{"order": "spins opposed in all of the Hg–Hg pairs at 6.96 Å", "energy_meV_per_magnetic_atom": -0.4}, {"order": "parallel spins", "energy_meV_per_magnetic_atom": 0}, {"order": "no moments", "energy_meV_per_magnetic_atom": 36}]}, "ground_state": {"method": "r²SCAN", "program": "dft", "energy_above_hull_meV_per_atom": 9}, "notes_on_the_results": {"notes": ["By their coarse meshes of k-points, the list's energies can be several meV off.", "The polarisation is averaged over about 0.1 eV, and is negative since it favours the minority spin.", "The magnetic order is undecided, since the lowest states are too close to rank with confidence. One of them has opposed spins and no net moment, and the values are for another. The pairs that F bridges at over 140° are Hg–F–Hg at 4.57 Å (180°).", "This is the lowest state found from nine collinear starts. The list's distances and energies, per Hg, are from rougher runs with fewer k-points, on the structure relaxed from parallel spins. With the full k-points, and relaxed only where that promised a gain, the best other state lies 1.0 meV per Hg higher.", "The Hg ions lie on a symmetry axis and, by a rough count from the net moment, may have their d level partly filled, and no run started from a Jahn–Teller distortion that alternates from ion to ion. So r²SCAN could have missed a gap that needs such a distortion, or an order of the orbitals or charges.", "The ground state's Fermi level lies about 0.2 eV below a gap of about 2.6 eV, with 1 hole between them for every 15 atoms. It is a half-metal, with its gap in the majority spin."]}}